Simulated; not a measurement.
{"formula": "Fr(NH3)2NH2", "space_group": "C222_1", "property": "Bader charges", "method": {"name": "r²SCAN+rVV10, with Bader's analysis of the density", "program": "our DFT code", "known_error": "In our tests on over 100 crystals, our DFT code's and VASP's mean charges of an element differed by 0.01 e in the median, and by about 0.3 e at most, in perchlorates, where our DFT code's match a calculation with all the electrons."}, "notes": ["Sites are numbered by element in the order of the structure's list, and are given only where an element's atoms differ by 0.05 e or more.", "A Bader charge is not an oxidation state: in a salt it's usually smaller, and in an alloy it also counts how the atoms share the space.", "Our own script averages the atoms' charges, and gives any maximum of the density on a bond between two like atoms of a non-metal or metalloid to those atoms.", "The values leave out spin–orbit coupling.", "The remaining notes are on the crystal's structure and ground state.", "Nearly all the compounds of Fr from which the hull is built are copies of like elements' compounds, so a missing competing phase is likelier than usual.", "The gap in r²SCAN+rVV10 is typically 20 to 30% too narrow, by our tests."], "caution": "The crystal's structure or ground state is in some doubt; see the notes after the results.", "structure": {"cell": {"a": 6.331, "b": 10.893, "c": 7.568}, "sites": [["Fr", "4b", 0, 0.0437, 0.25], ["N", "4a", 0.6035, 0, 0], ["N", "8c", 0.3175, 0.2779, 0.411], ["H", "8c", 0.0017, 0.5029, 0.8947], ["H", "8c", 0.1679, 0.3042, 0.4437], ["H", "8c", 0.322, 0.2772, 0.2766], ["H", "8c", 0.163, 0.3126, 0.9511]], "relaxed_in": "r²SCAN+rVV10", "starting_structure": "a guess, made by putting other elements into another crystal's structure, with its cell estimated from like compounds, by learned potentials and a fit to DFT's volumes"}, "values": {"mean_charges_e": {"Fr": 0.87, "N": -1.25, "H": 0.36}, "charges_of_unlike_sites_e": {"N1": -1.29, "N2": -1.22, "H1": 0.27, "H2": 0.38, "H3": 0.36, "H4": 0.43}, "mean_basin_volumes_Å3": {"Fr": 38.1, "N": 19.0, "H": 4.4}}, "ground_state": {"method": "r²SCAN+rVV10", "program": "our DFT code", "energy_above_hull_meV_per_atom": 19, "magnetic_order": "none"}, "notes_on_the_results": {"notes": ["The remaining notes are on the crystal's structure and ground state.", "The crystal's relaxation moved far from the starting structure."]}, "run_times": {"this_property": ["Our DFT code, r²SCAN+rVV10 single point with Bader charges (24 atoms, 144 k-points): 12 s on 16 vCPUs (Intel Xeon)."]}}